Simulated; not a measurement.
{"series": "OH replaced by Cl, on hydroxylated anatase TiO₂(001), with 4.7 terminal OH per nm²", "what_changes": "the coverage", "about": "These values are gathered from the members' own records, and the series may have further members that aren't given here. A pair of members is compared in the methods that have both. The methods disagree on it if two put it in opposite orders, each by more than any stated margin, and it's otherwise too close to tell if one is within that margin. Signs are counted likewise. A percentage is null where the mean size is within the margin. Agreement between methods doesn't show that they're right.", "quantities": [{"quantity": "the mean energy of OH(surface) + HCl(g) → Cl(surface) + H₂O(g), in eV", "methods_and_checks": ["r²SCAN+rVV10, on the lowest structures that a search on learned potentials and DFT's relaxations found. A mean or a change counts from the starting surface. RPBE, rev-vdW-DF2 and HSE06 are single points on the r²SCAN+rVV10 structures and lattice, and of those only rev-vdW-DF2 has dispersion. The cell keeps the untreated lattice, so a modified layer can be strained. Energies have no zero-point, thermal or spin–orbit terms, and none is a barrier. These values haven't been checked against measurements."], "members": [{"member": "0.8 per nm², or 1/9 for each (1×1) cell of the unreconstructed face", "note": "Back bonds broken in the cell, besides those of the atoms that were exchanged: 1. Added atoms that lie beneath a neighbour: 0. A structure with no broken back bond, and no added atom beneath a neighbour, is within 0.01 eV for each added atom, which is too near to rank.", "r²SCAN+rVV10": -0.08, "RPBE": -0.15, "rev-vdW-DF2": -0.08, "HSE06": -0.08}, {"member": "1.6 per nm², or 2/9 for each (1×1) cell of the unreconstructed face", "note": "The added atoms lie on the surface, and break none of its back bonds.", "r²SCAN+rVV10": -0.05, "RPBE": -0.09, "rev-vdW-DF2": -0.04, "HSE06": -0.05}, {"member": "3.1 per nm², or 4/9 for each (1×1) cell of the unreconstructed face", "note": "The added atoms lie on the surface, and break none of its back bonds.", "r²SCAN+rVV10": -0.05, "RPBE": 0.0, "rev-vdW-DF2": -0.03, "HSE06": 0.01}, {"member": "4.7 per nm², or 2/3 for each (1×1) cell of the unreconstructed face", "note": "The added atoms lie on the surface, and break none of its back bonds.", "r²SCAN+rVV10": -0.01, "RPBE": 0.1, "rev-vdW-DF2": 0.02, "HSE06": 0.08}], "agreement": {"margin": 0.03, "all methods": {"on_each_member's_sign": {"agree": 2, "disagree": 0, "too_close_to_tell": 2}, "on_each_pair's_order": {"agree": 3, "disagree": 0, "too_close_to_tell": 3}}, "RPBE against r²SCAN+rVV10": {"on_each_member's_sign": {"agree": 2, "disagree": 0, "too_close_to_tell": 2}, "on_each_pair's_order": {"agree": 3, "disagree": 0, "too_close_to_tell": 3}, "mean_difference": 0.0125, "mean_absolute_difference_as_percent_of_the_mean_size": 142.1, "mean_absolute_difference_in_changes_between_members_as_percent_of_their_mean_size": 300.0}, "rev-vdW-DF2 against r²SCAN+rVV10": {"on_each_member's_sign": {"agree": 2, "disagree": 0, "too_close_to_tell": 2}, "on_each_pair's_order": {"agree": 3, "disagree": 0, "too_close_to_tell": 3}, "mean_difference": 0.015, "mean_absolute_difference_as_percent_of_the_mean_size": 31.6, "mean_absolute_difference_in_changes_between_members_as_percent_of_their_mean_size": 47.6}, "HSE06 against r²SCAN+rVV10": {"on_each_member's_sign": {"agree": 2, "disagree": 0, "too_close_to_tell": 2}, "on_each_pair's_order": {"agree": 3, "disagree": 0, "too_close_to_tell": 3}, "mean_difference": 0.0375, "mean_absolute_difference_as_percent_of_the_mean_size": 78.9, "mean_absolute_difference_in_changes_between_members_as_percent_of_their_mean_size": 157.1}}}, {"quantity": "the rise of the vacuum level over the slab's inside, in eV", "methods_and_checks": [{"for": ["0.8 per nm², or 1/9 for each (1×1) cell of the unreconstructed face"], "about": "r²SCAN+rVV10, on the lowest structures that a search on learned potentials and DFT's relaxations found. A mean or a change counts from the starting surface. RPBE, rev-vdW-DF2 and HSE06 are single points on the r²SCAN+rVV10 structures and lattice, and of those only rev-vdW-DF2 has dispersion. The cell keeps the untreated lattice, so a modified layer can be strained. Energies have no zero-point, thermal or spin–orbit terms, and none is a barrier. These values haven't been checked against measurements. A rebuilt layer's shift of levels depends on the structure that its search ended in, which all the methods share. In 76 such layers a second search moved it by a mean 22% (0.24 eV) in r²SCAN+rVV10, and by up to 2 eV, with a change of sign. It moved 78 plain overlayers' shifts by a mean 4%, and seven of those by 0.05 to 0.5 eV."}, {"for": ["1.6 per nm², or 2/9 for each (1×1) cell of the unreconstructed face", "3.1 per nm², or 4/9 for each (1×1) cell of the unreconstructed face", "4.7 per nm², or 2/3 for each (1×1) cell of the unreconstructed face"], "about": "r²SCAN+rVV10, on the lowest structures that a search on learned potentials and DFT's relaxations found. A mean or a change counts from the starting surface. RPBE, rev-vdW-DF2 and HSE06 are single points on the r²SCAN+rVV10 structures and lattice, and of those only rev-vdW-DF2 has dispersion. The cell keeps the untreated lattice, so a modified layer can be strained. Energies have no zero-point, thermal or spin–orbit terms, and none is a barrier. These values haven't been checked against measurements."}], "members": [{"member": "0.8 per nm², or 1/9 for each (1×1) cell of the unreconstructed face", "r²SCAN+rVV10": 0.29, "RPBE": 0.29, "rev-vdW-DF2": 0.28, "HSE06": 0.29}, {"member": "1.6 per nm², or 2/9 for each (1×1) cell of the unreconstructed face", "r²SCAN+rVV10": 0.47, "RPBE": 0.48, "rev-vdW-DF2": 0.45, "HSE06": 0.47}, {"member": "3.1 per nm², or 4/9 for each (1×1) cell of the unreconstructed face", "r²SCAN+rVV10": 0.67, "RPBE": 0.68, "rev-vdW-DF2": 0.63, "HSE06": 0.65}, {"member": "4.7 per nm², or 2/3 for each (1×1) cell of the unreconstructed face", "r²SCAN+rVV10": 0.7, "RPBE": 0.74, "rev-vdW-DF2": 0.68, "HSE06": 0.65}], "agreement": {"margin": 0.03, "all methods": {"on_each_member's_sign": {"agree": 4, "disagree": 0}, "on_each_pair's_order": {"agree": 5, "disagree": 0, "too_close_to_tell": 1}}, "RPBE against r²SCAN+rVV10": {"on_each_member's_sign": {"agree": 4, "disagree": 0}, "on_each_pair's_order": {"agree": 5, "disagree": 0, "too_close_to_tell": 1}, "mean_difference": 0.015, "mean_absolute_difference_as_percent_of_the_mean_size": 2.8, "mean_absolute_difference_in_changes_between_members_as_percent_of_their_mean_size": 8.4}, "rev-vdW-DF2 against r²SCAN+rVV10": {"on_each_member's_sign": {"agree": 4, "disagree": 0}, "on_each_pair's_order": {"agree": 5, "disagree": 0, "too_close_to_tell": 1}, "mean_difference": -0.0225, "mean_absolute_difference_as_percent_of_the_mean_size": 4.2, "mean_absolute_difference_in_changes_between_members_as_percent_of_their_mean_size": 6.3}, "HSE06 against r²SCAN+rVV10": {"on_each_member's_sign": {"agree": 4, "disagree": 0}, "on_each_pair's_order": {"agree": 5, "disagree": 0, "too_close_to_tell": 1}, "mean_difference": -0.0175, "mean_absolute_difference_as_percent_of_the_mean_size": 3.3, "mean_absolute_difference_in_changes_between_members_as_percent_of_their_mean_size": 11.9}}}]}